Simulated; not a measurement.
{"formula": "CaTeO3·H2O", "space_group": "P2_1/c", "property": "Bader charges", "method": {"name": "r²SCAN+rVV10, with Bader's analysis of the density", "program": "our DFT code", "known_error": "In our tests on over 100 crystals, our DFT code's and VASP's mean charges of an element differed by 0.01 e in the median, and by about 0.3 e at most, in perchlorates, where our DFT code's match a calculation with all the electrons."}, "notes": ["A Bader charge is not an oxidation state: in a salt it's usually smaller, and in an alloy it also counts how the atoms share the space.", "Our own script averages the atoms' charges, and gives any maximum of the density on a bond between two like atoms of a non-metal or metalloid to those atoms.", "The values leave out spin–orbit coupling.", "The remaining notes are on the crystal's structure and ground state.", "The gap in r²SCAN+rVV10 is typically 20 to 30% too narrow, by our tests."], "structure": {"cell": {"a": 7.59, "b": 6.755, "c": 8.042, "beta": 107.66}, "sites": [["Ca", "4e", 0.093, 0.1321, 0.3378], ["H", "4e", 0.2991, 0.068, 0.7006], ["H", "4e", 0.4873, 0.0743, 0.6539], ["Te", "4e", 0.2874, 0.6674, 0.5098], ["O", "4e", 0.0602, 0.6996, 0.9501], ["O", "4e", 0.1893, 0.0368, 0.8492], ["O", "4e", 0.2802, 0.5626, 0.723], ["O", "4e", 0.3516, 0.0807, 0.6017]], "relaxed_in": "r²SCAN+rVV10", "starting_structure": "a guess, made by putting other elements into another crystal's structure, and relaxing or resizing it with learned potentials"}, "values": {"mean_charges_e": {"Ca": 1.65, "H": 0.63, "Te": 2.3, "O": -1.3}, "mean_basin_volumes_Å3": {"Ca": 11.8, "H": 1.5, "Te": 19.7, "O": 15.9}}, "ground_state": {"method": "r²SCAN+rVV10", "program": "our DFT code", "energy_above_hull_meV_per_atom": 0, "magnetic_order": "none"}, "run_times": {"this_property": ["Our DFT code, r²SCAN+rVV10 single point with Bader charges (32 atoms, 96 k-points): 31 s on 16 vCPUs (Intel Xeon)."]}}